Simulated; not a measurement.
{"series": "Thermal ALD from Ni(CH2CHCH2)2 and Al(C2H5)3", "what_changes": "the film or its face", "about": "These values are gathered from the members' own records, and the series may have further members that aren't given here. A pair of members is compared in the methods that have both. The methods disagree on it if two put it in opposite orders, each by more than any stated margin, and it's otherwise too close to tell if one is within that margin. Signs are counted likewise. A percentage is null where the mean size is within the margin. Agreement between methods doesn't show that they're right.", "quantities": [{"quantity": "the lowest temperature at which the precursor by itself goes on depositing its metal, or a carbide, nitride, oxide or phosphide of it, in K", "methods_and_checks": ["Our own mean-field simulations of thermal ALD on one face of the film, every 25 °C from 50 to 650 °C, with rate constants from plane-wave DFT: rev-vdW-DF2's structures and vibrations, and each functional's single points. Doses are 10 Pa of the precursor for 2 s and 100 Pa of each co-reactant for 10 s. optB88-vdW is close kin to rev-vdW-DF2, and RPBE has no dispersion, which can give a molecule a false barrier to landing. The model has only the film's own surface and buries free carbon only where a quantity says so, so it can miss the decomposition that ends a real window. It assumes that by-products never return, so that an uphill cycle can run, that a dose of Si or B limits itself, and that just one layer of a compound film can react in a cycle, and mixes freely. It also assumes that H and a co-reactant's own species don't crowd the precursor's, though in DFT's layers they do. Many windows rest on that, so a note gives rev-vdW-DF2's value with shared crowding where it differs. Each cycle has its own list of steps, whose choice can change a carbon-bearing precursor's growth hundreds of times, and decide whether there is any. A full layer can jam, since a step's products need their whole size in it, which can give a false lack of growth. Growth can be very sensitive to those sizes: making one residue 7% smaller cut one cycle's a hundredfold, and giving fragments that differ only in H their own sizes, in place of one, moved some onsets by over 200 K, in several functionals alike. Growth counts as the film's where it's near its composition, the precursor doesn't go on depositing with its residues, and no one foreign solid stays favoured, with over one atom a nm² of its foreign elements on the face, through all the doses (in unlimited growth, the precursor's) of the last cycle, or of most of the last ones where they swing. One usually is after some dose, so a real film may be impure. Growth doesn't count as self-limited where a longer dose of the precursor, or of a co-reactant with Al or Zn, was found to raise the deposit steeply, to several layers. All four functionals put every checked deposition from a halide, a carbonyl or RuO4 too far uphill, by about half of its enthalpy's mean size, so a lack of growth, or etching, may be false even where they agree. This model missed our pass mark against published processes (70% of each outcome right, and temperatures within 50 K, better than guessing their median and 75% in order). So did an earlier version, whose cases guided its changes. It ran at its own doses, on flat faces, and is fitted to no case, but wasn't built blind to any. Growth counted, self-limited or not, at any temperature that the paper tried, unless one foreign solid stayed favoured. The figures are rev-vdW-DF2's. Its new cases are too few for a pass. Of 6 processes that grew the metal, it grew it in 3, but all of those are just old cases with one more dose. In 6 that grew an oxide or a nitride, it grew no metal, but nothing else either. For 7 precursors, its temperatures of decomposition were a mean 219 K from the published ones (42% of the absolute temperature; +162 K with its sign), or 120 K (23%; +40 K) if their carbon can become graphite, against 85 K for guessing their median. Many of the published ones are only upper bounds, and one is disputed. On the old cases, which are no test of the changes, it grew the metal in 19 of the 24 that did (RPBE in 4, and rev-vdW-DF2 in 2 if every adsorbate crowds every other), and wrongly in 3 of the 11 that didn't. It was off by 78 K (16%; +58 K) in 18 lowest reported temperatures of growth, against 47 K for guessing, and by 267 K (50%; +255 K) in 8 of decomposition, or 126 K (24%; +37 K) with graphite, against 86 K. Temperatures outside 50 to 650 °C count as those ends, and without graphite 9 of the 15 precursors didn't decompose below 650 °C. Most of the processes that grew the metal burn the ligands of Ru, Rh or Ir, and none confirms the model's growth from a chloride, or of a silicide or an aluminide. The model also missed our pass mark on published processes for Co, Cu, Ni, Pt, W and four nitrides, with no silicide or aluminide among them. They were listed beforehand, but the model was then changed after runs on closely related cycles, and a few weren't calculated. In rev-vdW-DF2 it grew the metal in 13 of 15 that did (7 if every adsorbate crowds every other, and 4 in RPBE), though two of those were only a Cu precursor's own decomposition. The count stayed at 13 until more of nitrogen's steps were added, which made it 14, but that came after these results had been seen, so the gain is no test. It grew the metal in just 2 of 12 more that had been set aside as poorer tests. It grew a conducting nitride in 2 of 10 that did, and only from 450 °C. Of 28 that gave an oxide, another nitride or nothing, it wrongly grew the conductor in 11 (4 with that crowding), and nothing in 14. With O₂ or O₃ as the only co-reactant, all 12 processes of Co, Cu, Ni and W really gave oxides, but it gave the metal in 7. It was off by a mean 122 K (23% of the absolute temperature; +89 K with its sign) in 11 lowest reported temperatures of growth, most of all on the nitrides, against 79 K for guessing their median. In 11 temperatures of decomposition, many only bounds and none on Cu or Ni, it was off by 264 K (51%; +264 K), or 135 K (26%; +84 K) with graphite, against 66 K. Those figures count as 650 °C the 2 that didn't grow below that, and the 7 that didn't decompose (1 with graphite)."], "members": [{"member": "NiAl(100)", "note": "With shared crowding, 823 K. Any metal from the precursor by itself grows at this compound face's rates, though it would soon cover the face, so such growth may be false. The precursor's carbon has no sink in the model's main runs, so any that stays shuts the face, and limits the growth by assumption. A lack of deposition by the precursor alone, or a window's upper end, is therefore no sign that it's stable. In the other limit, if its carbon can also become graphite with no barrier, which may be too easy, the precursor alone first goes on depositing at 575 °C in rev-vdW-DF2. Only bare C atoms and chains become graphite, so any other fragments can jam the face, and delay that by over 100 K.", "rev-vdW-DF2": 848.0, "r²SCAN+rVV10": 923.0, "optB88-vdW": 848.0, "RPBE": 873.0}, {"member": "NiAl(110)", "note": "No temperature can be given in r²SCAN+rVV10 and RPBE. With shared crowding, 498 K. Any metal from the precursor by itself grows at this compound face's rates, though it would soon cover the face, so such growth may be false. The precursor's carbon has no sink in the model's main runs, so any that stays shuts the face, and limits the growth by assumption. A lack of deposition by the precursor alone, or a window's upper end, is therefore no sign that it's stable. In the other limit, if its carbon can also become graphite with no barrier, which may be too easy, the precursor alone first goes on depositing at 150 °C in rev-vdW-DF2. Only bare C atoms and chains become graphite, so any other fragments can jam the face, and delay that by over 100 K.", "rev-vdW-DF2": 548.0, "optB88-vdW": 548.0}, {"member": "Ni₂Al₃(10-11)", "note": "With shared crowding, 648 K. Any metal from the precursor by itself grows at this compound face's rates, though it would soon cover the face, so such growth may be false. As the precursor lands, a ligand already lets go of much of its hold on the metal, so its binding includes that, and its first barriers aren't those of the whole molecule. Whether a search finds such a form is partly chance, and can make similar precursors' binding differ by over 2 eV. The precursor's carbon has no sink in the model's main runs, so any that stays shuts the face, and limits the growth by assumption. A lack of deposition by the precursor alone, or a window's upper end, is therefore no sign that it's stable. In the other limit, if its carbon can also become graphite with no barrier, which may be too easy, the precursor alone first goes on depositing at 375 °C in rev-vdW-DF2. Only bare C atoms and chains become graphite, so any other fragments can jam the face, and delay that by over 100 K. Near or below the simulated amounts of C*, DFT's layers rebuild the face or react, so their saturation is unsure, and a real face may go on reacting.", "rev-vdW-DF2": 773.0, "r²SCAN+rVV10": 823.0, "optB88-vdW": 798.0, "RPBE": 748.0}], "agreement": {"margin": 25.0, "all methods but RPBE": {"on_each_member's_sign": {"agree": 3, "disagree": 0}, "on_each_pair's_order": {"agree": 3, "disagree": 0}}, "all methods": {"on_each_member's_sign": {"agree": 3, "disagree": 0}, "on_each_pair's_order": {"agree": 3, "disagree": 0}}, "optB88-vdW against rev-vdW-DF2": {"on_each_member's_sign": {"agree": 3, "disagree": 0}, "on_each_pair's_order": {"agree": 3, "disagree": 0}, "mean_difference": 8.33, "mean_absolute_difference_as_percent_of_the_mean_size": 1.2, "mean_absolute_difference_in_changes_between_members_as_percent_of_their_mean_size": 8.3}, "r²SCAN+rVV10 against rev-vdW-DF2": {"on_each_member's_sign": {"agree": 2, "disagree": 0}, "on_each_pair's_order": {"agree": 1, "disagree": 0}, "mean_difference": 62.5, "mean_absolute_difference_as_percent_of_the_mean_size": 7.7, "mean_absolute_difference_in_changes_between_members_as_percent_of_their_mean_size": 33.3}, "RPBE against rev-vdW-DF2": {"on_each_member's_sign": {"agree": 2, "disagree": 0}, "on_each_pair's_order": {"agree": 1, "disagree": 0}, "mean_difference": 0.0, "mean_absolute_difference_as_percent_of_the_mean_size": 3.1, "mean_absolute_difference_in_changes_between_members_as_percent_of_their_mean_size": 66.7}}}, {"quantity": "the lowest temperature at which one dose of the precursor by itself leaves a C atom a nm² in broken ligands, in K", "methods_and_checks": ["Our own mean-field simulations of thermal ALD on one face of the film, every 25 °C from 50 to 650 °C, with rate constants from plane-wave DFT: rev-vdW-DF2's structures and vibrations, and each functional's single points. Doses are 10 Pa of the precursor for 2 s and 100 Pa of each co-reactant for 10 s. optB88-vdW is close kin to rev-vdW-DF2, and RPBE has no dispersion, which can give a molecule a false barrier to landing. The model has only the film's own surface and buries free carbon only where a quantity says so, so it can miss the decomposition that ends a real window. It assumes that by-products never return, so that an uphill cycle can run, that a dose of Si or B limits itself, and that just one layer of a compound film can react in a cycle, and mixes freely. It also assumes that H and a co-reactant's own species don't crowd the precursor's, though in DFT's layers they do. Many windows rest on that, so a note gives rev-vdW-DF2's value with shared crowding where it differs. Each cycle has its own list of steps, whose choice can change a carbon-bearing precursor's growth hundreds of times, and decide whether there is any. A full layer can jam, since a step's products need their whole size in it, which can give a false lack of growth. Growth can be very sensitive to those sizes: making one residue 7% smaller cut one cycle's a hundredfold, and giving fragments that differ only in H their own sizes, in place of one, moved some onsets by over 200 K, in several functionals alike. Growth counts as the film's where it's near its composition, the precursor doesn't go on depositing with its residues, and no one foreign solid stays favoured, with over one atom a nm² of its foreign elements on the face, through all the doses (in unlimited growth, the precursor's) of the last cycle, or of most of the last ones where they swing. One usually is after some dose, so a real film may be impure. Growth doesn't count as self-limited where a longer dose of the precursor, or of a co-reactant with Al or Zn, was found to raise the deposit steeply, to several layers. All four functionals put every checked deposition from a halide, a carbonyl or RuO4 too far uphill, by about half of its enthalpy's mean size, so a lack of growth, or etching, may be false even where they agree. This model missed our pass mark against published processes (70% of each outcome right, and temperatures within 50 K, better than guessing their median and 75% in order). So did an earlier version, whose cases guided its changes. It ran at its own doses, on flat faces, and is fitted to no case, but wasn't built blind to any. Growth counted, self-limited or not, at any temperature that the paper tried, unless one foreign solid stayed favoured. The figures are rev-vdW-DF2's. Its new cases are too few for a pass. Of 6 processes that grew the metal, it grew it in 3, but all of those are just old cases with one more dose. In 6 that grew an oxide or a nitride, it grew no metal, but nothing else either. For 7 precursors, its temperatures of decomposition were a mean 219 K from the published ones (42% of the absolute temperature; +162 K with its sign), or 120 K (23%; +40 K) if their carbon can become graphite, against 85 K for guessing their median. Many of the published ones are only upper bounds, and one is disputed. On the old cases, which are no test of the changes, it grew the metal in 19 of the 24 that did (RPBE in 4, and rev-vdW-DF2 in 2 if every adsorbate crowds every other), and wrongly in 3 of the 11 that didn't. It was off by 78 K (16%; +58 K) in 18 lowest reported temperatures of growth, against 47 K for guessing, and by 267 K (50%; +255 K) in 8 of decomposition, or 126 K (24%; +37 K) with graphite, against 86 K. Temperatures outside 50 to 650 °C count as those ends, and without graphite 9 of the 15 precursors didn't decompose below 650 °C. Most of the processes that grew the metal burn the ligands of Ru, Rh or Ir, and none confirms the model's growth from a chloride, or of a silicide or an aluminide. The model also missed our pass mark on published processes for Co, Cu, Ni, Pt, W and four nitrides, with no silicide or aluminide among them. They were listed beforehand, but the model was then changed after runs on closely related cycles, and a few weren't calculated. In rev-vdW-DF2 it grew the metal in 13 of 15 that did (7 if every adsorbate crowds every other, and 4 in RPBE), though two of those were only a Cu precursor's own decomposition. The count stayed at 13 until more of nitrogen's steps were added, which made it 14, but that came after these results had been seen, so the gain is no test. It grew the metal in just 2 of 12 more that had been set aside as poorer tests. It grew a conducting nitride in 2 of 10 that did, and only from 450 °C. Of 28 that gave an oxide, another nitride or nothing, it wrongly grew the conductor in 11 (4 with that crowding), and nothing in 14. With O₂ or O₃ as the only co-reactant, all 12 processes of Co, Cu, Ni and W really gave oxides, but it gave the metal in 7. It was off by a mean 122 K (23% of the absolute temperature; +89 K with its sign) in 11 lowest reported temperatures of growth, most of all on the nitrides, against 79 K for guessing their median. In 11 temperatures of decomposition, many only bounds and none on Cu or Ni, it was off by 264 K (51%; +264 K), or 135 K (26%; +84 K) with graphite, against 66 K. Those figures count as 650 °C the 2 that didn't grow below that, and the 7 that didn't decompose (1 with graphite)."], "members": [{"member": "NiAl(100)", "note": "Perhaps lower in rev-vdW-DF2, r²SCAN+rVV10, optB88-vdW and RPBE. With shared crowding, 373 K. Any metal from the precursor by itself grows at this compound face's rates, though it would soon cover the face, so such growth may be false. The precursor's carbon has no sink in the model's main runs, so any that stays shuts the face, and limits the growth by assumption. A lack of deposition by the precursor alone, or a window's upper end, is therefore no sign that it's stable. In the other limit, if its carbon can also become graphite with no barrier, which may be too easy, the precursor alone first goes on depositing at 575 °C in rev-vdW-DF2. Only bare C atoms and chains become graphite, so any other fragments can jam the face, and delay that by over 100 K.", "rev-vdW-DF2": 323.0, "r²SCAN+rVV10": 323.0, "optB88-vdW": 323.0, "RPBE": 323.0}, {"member": "NiAl(110)", "note": "None up to 923 K in RPBE. Perhaps lower in rev-vdW-DF2, r²SCAN+rVV10 and optB88-vdW. Any metal from the precursor by itself grows at this compound face's rates, though it would soon cover the face, so such growth may be false. The precursor's carbon has no sink in the model's main runs, so any that stays shuts the face, and limits the growth by assumption. A lack of deposition by the precursor alone, or a window's upper end, is therefore no sign that it's stable. In the other limit, if its carbon can also become graphite with no barrier, which may be too easy, the precursor alone first goes on depositing at 150 °C in rev-vdW-DF2. Only bare C atoms and chains become graphite, so any other fragments can jam the face, and delay that by over 100 K.", "rev-vdW-DF2": 323.0, "r²SCAN+rVV10": 323.0, "optB88-vdW": 323.0}, {"member": "Ni₂Al₃(10-11)", "note": "Perhaps lower in rev-vdW-DF2, r²SCAN+rVV10 and optB88-vdW. Any metal from the precursor by itself grows at this compound face's rates, though it would soon cover the face, so such growth may be false. As the precursor lands, a ligand already lets go of much of its hold on the metal, so its binding includes that, and its first barriers aren't those of the whole molecule. Whether a search finds such a form is partly chance, and can make similar precursors' binding differ by over 2 eV. The precursor's carbon has no sink in the model's main runs, so any that stays shuts the face, and limits the growth by assumption. A lack of deposition by the precursor alone, or a window's upper end, is therefore no sign that it's stable. In the other limit, if its carbon can also become graphite with no barrier, which may be too easy, the precursor alone first goes on depositing at 375 °C in rev-vdW-DF2. Only bare C atoms and chains become graphite, so any other fragments can jam the face, and delay that by over 100 K. Near or below the simulated amounts of C*, DFT's layers rebuild the face or react, so their saturation is unsure, and a real face may go on reacting.", "rev-vdW-DF2": 323.0, "r²SCAN+rVV10": 323.0, "optB88-vdW": 323.0, "RPBE": 373.0}], "agreement": {"margin": 25.0, "all methods but RPBE": {"on_each_member's_sign": {"agree": 3, "disagree": 0}, "on_each_pair's_order": {"agree": 0, "disagree": 0, "too_close_to_tell": 3}}, "all methods": {"on_each_member's_sign": {"agree": 3, "disagree": 0}, "on_each_pair's_order": {"agree": 0, "disagree": 0, "too_close_to_tell": 3}}, "r²SCAN+rVV10 against rev-vdW-DF2": {"on_each_member's_sign": {"agree": 3, "disagree": 0}, "on_each_pair's_order": {"agree": 0, "disagree": 0, "too_close_to_tell": 3}, "mean_difference": 0.0, "mean_absolute_difference_as_percent_of_the_mean_size": 0.0, "mean_absolute_difference_in_changes_between_members_as_percent_of_their_mean_size": null}, "optB88-vdW against rev-vdW-DF2": {"on_each_member's_sign": {"agree": 3, "disagree": 0}, "on_each_pair's_order": {"agree": 0, "disagree": 0, "too_close_to_tell": 3}, "mean_difference": 0.0, "mean_absolute_difference_as_percent_of_the_mean_size": 0.0, "mean_absolute_difference_in_changes_between_members_as_percent_of_their_mean_size": null}, "RPBE against rev-vdW-DF2": {"on_each_member's_sign": {"agree": 2, "disagree": 0}, "on_each_pair's_order": {"agree": 0, "disagree": 0, "too_close_to_tell": 1}, "mean_difference": 25.0, "mean_absolute_difference_as_percent_of_the_mean_size": 7.7, "mean_absolute_difference_in_changes_between_members_as_percent_of_their_mean_size": null}}}, {"quantity": "the lowest temperature at which the precursor by itself goes on depositing if its carbon can also become graphite with no barrier, in K", "methods_and_checks": ["Our own mean-field simulations of thermal ALD on one face of the film, every 25 °C from 50 to 650 °C, with rate constants from plane-wave DFT: rev-vdW-DF2's structures and vibrations, and each functional's single points. Doses are 10 Pa of the precursor for 2 s and 100 Pa of each co-reactant for 10 s. optB88-vdW is close kin to rev-vdW-DF2, and RPBE has no dispersion, which can give a molecule a false barrier to landing. The model has only the film's own surface and buries free carbon only where a quantity says so, so it can miss the decomposition that ends a real window. It assumes that by-products never return, so that an uphill cycle can run, that a dose of Si or B limits itself, and that just one layer of a compound film can react in a cycle, and mixes freely. It also assumes that H and a co-reactant's own species don't crowd the precursor's, though in DFT's layers they do. Many windows rest on that, so a note gives rev-vdW-DF2's value with shared crowding where it differs. Each cycle has its own list of steps, whose choice can change a carbon-bearing precursor's growth hundreds of times, and decide whether there is any. A full layer can jam, since a step's products need their whole size in it, which can give a false lack of growth. Growth can be very sensitive to those sizes: making one residue 7% smaller cut one cycle's a hundredfold, and giving fragments that differ only in H their own sizes, in place of one, moved some onsets by over 200 K, in several functionals alike. Growth counts as the film's where it's near its composition, the precursor doesn't go on depositing with its residues, and no one foreign solid stays favoured, with over one atom a nm² of its foreign elements on the face, through all the doses (in unlimited growth, the precursor's) of the last cycle, or of most of the last ones where they swing. One usually is after some dose, so a real film may be impure. Growth doesn't count as self-limited where a longer dose of the precursor, or of a co-reactant with Al or Zn, was found to raise the deposit steeply, to several layers. All four functionals put every checked deposition from a halide, a carbonyl or RuO4 too far uphill, by about half of its enthalpy's mean size, so a lack of growth, or etching, may be false even where they agree. This model missed our pass mark against published processes (70% of each outcome right, and temperatures within 50 K, better than guessing their median and 75% in order). So did an earlier version, whose cases guided its changes. It ran at its own doses, on flat faces, and is fitted to no case, but wasn't built blind to any. Growth counted, self-limited or not, at any temperature that the paper tried, unless one foreign solid stayed favoured. The figures are rev-vdW-DF2's. Its new cases are too few for a pass. Of 6 processes that grew the metal, it grew it in 3, but all of those are just old cases with one more dose. In 6 that grew an oxide or a nitride, it grew no metal, but nothing else either. For 7 precursors, its temperatures of decomposition were a mean 219 K from the published ones (42% of the absolute temperature; +162 K with its sign), or 120 K (23%; +40 K) if their carbon can become graphite, against 85 K for guessing their median. Many of the published ones are only upper bounds, and one is disputed. On the old cases, which are no test of the changes, it grew the metal in 19 of the 24 that did (RPBE in 4, and rev-vdW-DF2 in 2 if every adsorbate crowds every other), and wrongly in 3 of the 11 that didn't. It was off by 78 K (16%; +58 K) in 18 lowest reported temperatures of growth, against 47 K for guessing, and by 267 K (50%; +255 K) in 8 of decomposition, or 126 K (24%; +37 K) with graphite, against 86 K. Temperatures outside 50 to 650 °C count as those ends, and without graphite 9 of the 15 precursors didn't decompose below 650 °C. Most of the processes that grew the metal burn the ligands of Ru, Rh or Ir, and none confirms the model's growth from a chloride, or of a silicide or an aluminide. The model also missed our pass mark on published processes for Co, Cu, Ni, Pt, W and four nitrides, with no silicide or aluminide among them. They were listed beforehand, but the model was then changed after runs on closely related cycles, and a few weren't calculated. In rev-vdW-DF2 it grew the metal in 13 of 15 that did (7 if every adsorbate crowds every other, and 4 in RPBE), though two of those were only a Cu precursor's own decomposition. The count stayed at 13 until more of nitrogen's steps were added, which made it 14, but that came after these results had been seen, so the gain is no test. It grew the metal in just 2 of 12 more that had been set aside as poorer tests. It grew a conducting nitride in 2 of 10 that did, and only from 450 °C. Of 28 that gave an oxide, another nitride or nothing, it wrongly grew the conductor in 11 (4 with that crowding), and nothing in 14. With O₂ or O₃ as the only co-reactant, all 12 processes of Co, Cu, Ni and W really gave oxides, but it gave the metal in 7. It was off by a mean 122 K (23% of the absolute temperature; +89 K with its sign) in 11 lowest reported temperatures of growth, most of all on the nitrides, against 79 K for guessing their median. In 11 temperatures of decomposition, many only bounds and none on Cu or Ni, it was off by 264 K (51%; +264 K), or 135 K (26%; +84 K) with graphite, against 66 K. Those figures count as 650 °C the 2 that didn't grow below that, and the 7 that didn't decompose (1 with graphite)."], "members": [{"member": "NiAl(100)", "note": "With shared crowding, 823 K. Any metal from the precursor by itself grows at this compound face's rates, though it would soon cover the face, so such growth may be false. The precursor's carbon has no sink in the model's main runs, so any that stays shuts the face, and limits the growth by assumption. A lack of deposition by the precursor alone, or a window's upper end, is therefore no sign that it's stable. In the other limit, if its carbon can also become graphite with no barrier, which may be too easy, the precursor alone first goes on depositing at 575 °C in rev-vdW-DF2. Only bare C atoms and chains become graphite, so any other fragments can jam the face, and delay that by over 100 K.", "rev-vdW-DF2": 848.0, "r²SCAN+rVV10": 923.0, "optB88-vdW": 848.0, "RPBE": 873.0}, {"member": "NiAl(110)", "note": "No temperature can be given in RPBE. With shared crowding, 448 K. Any metal from the precursor by itself grows at this compound face's rates, though it would soon cover the face, so such growth may be false. The precursor's carbon has no sink in the model's main runs, so any that stays shuts the face, and limits the growth by assumption. A lack of deposition by the precursor alone, or a window's upper end, is therefore no sign that it's stable. In the other limit, if its carbon can also become graphite with no barrier, which may be too easy, the precursor alone first goes on depositing at 150 °C in rev-vdW-DF2. Only bare C atoms and chains become graphite, so any other fragments can jam the face, and delay that by over 100 K.", "rev-vdW-DF2": 423.0, "r²SCAN+rVV10": 423.0, "optB88-vdW": 448.0}, {"member": "Ni₂Al₃(10-11)", "note": "Any metal from the precursor by itself grows at this compound face's rates, though it would soon cover the face, so such growth may be false. As the precursor lands, a ligand already lets go of much of its hold on the metal, so its binding includes that, and its first barriers aren't those of the whole molecule. Whether a search finds such a form is partly chance, and can make similar precursors' binding differ by over 2 eV. The precursor's carbon has no sink in the model's main runs, so any that stays shuts the face, and limits the growth by assumption. A lack of deposition by the precursor alone, or a window's upper end, is therefore no sign that it's stable. In the other limit, if its carbon can also become graphite with no barrier, which may be too easy, the precursor alone first goes on depositing at 375 °C in rev-vdW-DF2. Only bare C atoms and chains become graphite, so any other fragments can jam the face, and delay that by over 100 K. Near or below the simulated amounts of C*, DFT's layers rebuild the face or react, so their saturation is unsure, and a real face may go on reacting.", "rev-vdW-DF2": 648.0, "r²SCAN+rVV10": 698.0, "optB88-vdW": 673.0, "RPBE": 673.0}], "agreement": {"margin": 25.0, "all methods but RPBE": {"on_each_member's_sign": {"agree": 3, "disagree": 0}, "on_each_pair's_order": {"agree": 3, "disagree": 0}}, "all methods": {"on_each_member's_sign": {"agree": 3, "disagree": 0}, "on_each_pair's_order": {"agree": 3, "disagree": 0}}, "r²SCAN+rVV10 against rev-vdW-DF2": {"on_each_member's_sign": {"agree": 3, "disagree": 0}, "on_each_pair's_order": {"agree": 3, "disagree": 0}, "mean_difference": 41.7, "mean_absolute_difference_as_percent_of_the_mean_size": 6.5, "mean_absolute_difference_in_changes_between_members_as_percent_of_their_mean_size": 17.6}, "optB88-vdW against rev-vdW-DF2": {"on_each_member's_sign": {"agree": 3, "disagree": 0}, "on_each_pair's_order": {"agree": 3, "disagree": 0}, "mean_difference": 16.7, "mean_absolute_difference_as_percent_of_the_mean_size": 2.6, "mean_absolute_difference_in_changes_between_members_as_percent_of_their_mean_size": 5.9}, "RPBE against rev-vdW-DF2": {"on_each_member's_sign": {"agree": 2, "disagree": 0}, "on_each_pair's_order": {"agree": 1, "disagree": 0}, "mean_difference": 25.0, "mean_absolute_difference_as_percent_of_the_mean_size": 3.3, "mean_absolute_difference_in_changes_between_members_as_percent_of_their_mean_size": 0.0}}}, {"quantity": "the width of the film's window of self-limited growth up to 400 °C, in K (25 for each temperature in it)", "methods_and_checks": ["Our own mean-field simulations of thermal ALD on one face of the film, every 25 °C from 50 to 650 °C, with rate constants from plane-wave DFT: rev-vdW-DF2's structures and vibrations, and each functional's single points. Doses are 10 Pa of the precursor for 2 s and 100 Pa of each co-reactant for 10 s. optB88-vdW is close kin to rev-vdW-DF2, and RPBE has no dispersion, which can give a molecule a false barrier to landing. The model has only the film's own surface and buries free carbon only where a quantity says so, so it can miss the decomposition that ends a real window. It assumes that by-products never return, so that an uphill cycle can run, that a dose of Si or B limits itself, and that just one layer of a compound film can react in a cycle, and mixes freely. It also assumes that H and a co-reactant's own species don't crowd the precursor's, though in DFT's layers they do. Many windows rest on that, so a note gives rev-vdW-DF2's value with shared crowding where it differs. Each cycle has its own list of steps, whose choice can change a carbon-bearing precursor's growth hundreds of times, and decide whether there is any. A full layer can jam, since a step's products need their whole size in it, which can give a false lack of growth. Growth can be very sensitive to those sizes: making one residue 7% smaller cut one cycle's a hundredfold, and giving fragments that differ only in H their own sizes, in place of one, moved some onsets by over 200 K, in several functionals alike. Growth counts as the film's where it's near its composition, the precursor doesn't go on depositing with its residues, and no one foreign solid stays favoured, with over one atom a nm² of its foreign elements on the face, through all the doses (in unlimited growth, the precursor's) of the last cycle, or of most of the last ones where they swing. One usually is after some dose, so a real film may be impure. Growth doesn't count as self-limited where a longer dose of the precursor, or of a co-reactant with Al or Zn, was found to raise the deposit steeply, to several layers. All four functionals put every checked deposition from a halide, a carbonyl or RuO4 too far uphill, by about half of its enthalpy's mean size, so a lack of growth, or etching, may be false even where they agree. This model missed our pass mark against published processes (70% of each outcome right, and temperatures within 50 K, better than guessing their median and 75% in order). So did an earlier version, whose cases guided its changes. It ran at its own doses, on flat faces, and is fitted to no case, but wasn't built blind to any. Growth counted, self-limited or not, at any temperature that the paper tried, unless one foreign solid stayed favoured. The figures are rev-vdW-DF2's. Its new cases are too few for a pass. Of 6 processes that grew the metal, it grew it in 3, but all of those are just old cases with one more dose. In 6 that grew an oxide or a nitride, it grew no metal, but nothing else either. For 7 precursors, its temperatures of decomposition were a mean 219 K from the published ones (42% of the absolute temperature; +162 K with its sign), or 120 K (23%; +40 K) if their carbon can become graphite, against 85 K for guessing their median. Many of the published ones are only upper bounds, and one is disputed. On the old cases, which are no test of the changes, it grew the metal in 19 of the 24 that did (RPBE in 4, and rev-vdW-DF2 in 2 if every adsorbate crowds every other), and wrongly in 3 of the 11 that didn't. It was off by 78 K (16%; +58 K) in 18 lowest reported temperatures of growth, against 47 K for guessing, and by 267 K (50%; +255 K) in 8 of decomposition, or 126 K (24%; +37 K) with graphite, against 86 K. Temperatures outside 50 to 650 °C count as those ends, and without graphite 9 of the 15 precursors didn't decompose below 650 °C. Most of the processes that grew the metal burn the ligands of Ru, Rh or Ir, and none confirms the model's growth from a chloride, or of a silicide or an aluminide. The model also missed our pass mark on published processes for Co, Cu, Ni, Pt, W and four nitrides, with no silicide or aluminide among them. They were listed beforehand, but the model was then changed after runs on closely related cycles, and a few weren't calculated. In rev-vdW-DF2 it grew the metal in 13 of 15 that did (7 if every adsorbate crowds every other, and 4 in RPBE), though two of those were only a Cu precursor's own decomposition. The count stayed at 13 until more of nitrogen's steps were added, which made it 14, but that came after these results had been seen, so the gain is no test. It grew the metal in just 2 of 12 more that had been set aside as poorer tests. It grew a conducting nitride in 2 of 10 that did, and only from 450 °C. Of 28 that gave an oxide, another nitride or nothing, it wrongly grew the conductor in 11 (4 with that crowding), and nothing in 14. With O₂ or O₃ as the only co-reactant, all 12 processes of Co, Cu, Ni and W really gave oxides, but it gave the metal in 7. It was off by a mean 122 K (23% of the absolute temperature; +89 K with its sign) in 11 lowest reported temperatures of growth, most of all on the nitrides, against 79 K for guessing their median. In 11 temperatures of decomposition, many only bounds and none on Cu or Ni, it was off by 264 K (51%; +264 K), or 135 K (26%; +84 K) with graphite, against 66 K. Those figures count as 650 °C the 2 that didn't grow below that, and the 7 that didn't decompose (1 with graphite)."], "members": [{"member": "NiAl(100)", "note": "Any metal from the precursor by itself grows at this compound face's rates, though it would soon cover the face, so such growth may be false. The precursor's carbon has no sink in the model's main runs, so any that stays shuts the face, and limits the growth by assumption. A lack of deposition by the precursor alone, or a window's upper end, is therefore no sign that it's stable. In the other limit, if its carbon can also become graphite with no barrier, which may be too easy, the precursor alone first goes on depositing at 575 °C in rev-vdW-DF2. Only bare C atoms and chains become graphite, so any other fragments can jam the face, and delay that by over 100 K.", "rev-vdW-DF2": 0.0, "r²SCAN+rVV10": 0.0, "optB88-vdW": 0.0, "RPBE": 0.0}, {"member": "NiAl(110)", "note": "Any metal from the precursor by itself grows at this compound face's rates, though it would soon cover the face, so such growth may be false. The precursor's carbon has no sink in the model's main runs, so any that stays shuts the face, and limits the growth by assumption. A lack of deposition by the precursor alone, or a window's upper end, is therefore no sign that it's stable. In the other limit, if its carbon can also become graphite with no barrier, which may be too easy, the precursor alone first goes on depositing at 150 °C in rev-vdW-DF2. Only bare C atoms and chains become graphite, so any other fragments can jam the face, and delay that by over 100 K.", "rev-vdW-DF2": 0.0, "r²SCAN+rVV10": 0.0, "optB88-vdW": 0.0, "RPBE": 0.0}, {"member": "Ni₂Al₃(10-11)", "note": "Any metal from the precursor by itself grows at this compound face's rates, though it would soon cover the face, so such growth may be false. As the precursor lands, a ligand already lets go of much of its hold on the metal, so its binding includes that, and its first barriers aren't those of the whole molecule. Whether a search finds such a form is partly chance, and can make similar precursors' binding differ by over 2 eV. The precursor's carbon has no sink in the model's main runs, so any that stays shuts the face, and limits the growth by assumption. A lack of deposition by the precursor alone, or a window's upper end, is therefore no sign that it's stable. In the other limit, if its carbon can also become graphite with no barrier, which may be too easy, the precursor alone first goes on depositing at 375 °C in rev-vdW-DF2. Only bare C atoms and chains become graphite, so any other fragments can jam the face, and delay that by over 100 K. Near or below the simulated amounts of C*, DFT's layers rebuild the face or react, so their saturation is unsure, and a real face may go on reacting.", "rev-vdW-DF2": 0.0, "r²SCAN+rVV10": 0.0, "optB88-vdW": 0.0, "RPBE": 0.0}], "agreement": {"margin": 25.0, "all methods but RPBE": {"on_each_member's_sign": {"agree": 0, "disagree": 0, "too_close_to_tell": 3}, "on_each_pair's_order": {"agree": 0, "disagree": 0, "too_close_to_tell": 3}}, "all methods": {"on_each_member's_sign": {"agree": 0, "disagree": 0, "too_close_to_tell": 3}, "on_each_pair's_order": {"agree": 0, "disagree": 0, "too_close_to_tell": 3}}, "r²SCAN+rVV10 against rev-vdW-DF2": {"on_each_member's_sign": {"agree": 0, "disagree": 0, "too_close_to_tell": 3}, "on_each_pair's_order": {"agree": 0, "disagree": 0, "too_close_to_tell": 3}, "mean_difference": 0.0, "mean_absolute_difference_as_percent_of_the_mean_size": null, "mean_absolute_difference_in_changes_between_members_as_percent_of_their_mean_size": null}, "optB88-vdW against rev-vdW-DF2": {"on_each_member's_sign": {"agree": 0, "disagree": 0, "too_close_to_tell": 3}, "on_each_pair's_order": {"agree": 0, "disagree": 0, "too_close_to_tell": 3}, "mean_difference": 0.0, "mean_absolute_difference_as_percent_of_the_mean_size": null, "mean_absolute_difference_in_changes_between_members_as_percent_of_their_mean_size": null}, "RPBE against rev-vdW-DF2": {"on_each_member's_sign": {"agree": 0, "disagree": 0, "too_close_to_tell": 3}, "on_each_pair's_order": {"agree": 0, "disagree": 0, "too_close_to_tell": 3}, "mean_difference": 0.0, "mean_absolute_difference_as_percent_of_the_mean_size": null, "mean_absolute_difference_in_changes_between_members_as_percent_of_their_mean_size": null}}}]}